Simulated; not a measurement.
{"material": "R-3c AlF₃(10-11) on R-3m Ba₃As₂O₈(0001)", "family": "junctions of semiconductors and insulators", "design": {"substrate": "Ba3As2O8", "film": "AlF3", "fit": 1}, "method": "One abrupt interface between two stoichiometric slabs in vacuum, at 0 K, with the film strained to the substrate. Indices are on the axes of each space group's standard setting. Each crystal was relaxed beforehand in r²SCAN+rVV10 in VASP. The learned potential PET-MAD ranked its faces and endings, and with D3 chose the arrangement, and but for magnetic metals and some other magnets set the film's thinning and inner displacements and each slab's far face, which DFT holds as they are. r²SCAN+rVV10 in our DFT code (PAW, 480 eV, dipole correction) relaxed up to 6 Å on each side of the interface, and the same atoms of each slab alone, for up to three pairs of endings. The values are those of the pair with the highest work of separation less the cost of its two cuts, which is the potential's less what the bare slabs gain in DFT. Band edges are those of the unstrained bulk crystals in HSE06, plus any spin–orbit shift from r²SCAN in VASP, lined up by the atoms' potentials in each slab's middle, and followed to the interface along any field there.", "check_against_measurements": {"summary": "The valence offsets were compared with published measurements on 103 pairs, whatever face was measured, and the conduction offsets on 40, many of them derived from measured gaps. They were 0.91 and 0.93 eV off (root mean square). Half of the valence offsets were within 0.38 eV, but 19 missed by over 1 eV, and the worst by 3.9 eV. Sorted afterwards, those with a face that is said to be made neutral by a partly filled plane, or with a warning of a field, did no better than predicting no change, and those with a gap of over 6 eV were about 1.2 eV off. The work and the dipole are unchecked. About a fifth of the library was added after this comparison: most of its magnets, ordered alloys and semimetals, every crystal of over 24 atoms, and those with Pr, Nd or a noble gas.", "properties": {"valence offset": {"bar": "missed, with a mean error in a change of 0.92 eV, against a bar of 0.35 and 1.76 for predicting no change", "least_change_taken_as_resolved": "0.95 eV"}, "conduction offset": {"bar": "missed, with a mean error in a change of 0.70 eV, against a bar of 0.35 and 1.42 for predicting no change", "least_change_taken_as_resolved": "0.95 eV"}}}, "known_limit": "Our DFT code often warns that a k-mesh, which is shifted off Γ, lacks the crystal's symmetry. For 107 bulk crystals with that warning, the HSE06 gaps were within 0.1 eV of VASP's. Its effect on the slabs is untested.", "warnings": ["Nothing tests how far the two crystals would react in time, or whether this interface could be grown. Other faces, endings or oxygen contents can give very different values."], "caution": "Some of these results are doubtful; see the notes after them.", "substrate": {"formula": "Ba3As2O8", "space_group": "R-3m", "lattice_lengths_A": [5.752, 5.752, 21.204], "face": "(0001)", "cells_in_the_ending": 1, "outer_planes_before_relaxing": "Ba, O₃ at 0.6 Å, As at 1.1 Å, BaO₂ at 2.7 Å", "on_the_relaxed_bare_face": "each element's outermost atom lies at a depth of 0.0 Å for Ba, 0.4 Å for O and 1.0 Å for As", "hse06_gap_eV": 6.27, "r2scan_rvv10_gap_without_spin_orbit_coupling_eV": 5.1, "spin_orbit_coupling_included": true, "bare_ionisation_energy_eV": 5.75, "bare_electron_affinity_eV": -0.52}, "film": {"formula": "AlF3", "space_group": "R-3c", "lattice_lengths_A": [4.795, 4.795, 12.48], "face": "(10-11)", "cells_in_the_ending": 2, "outer_planes_before_relaxing": "F, F₂ at 0.4 Å, Al₂ at 1.0 Å, F₂ at 1.6 Å", "on_the_relaxed_bare_face": "each element's outermost atom lies at a depth of 0.0 Å for F and 1.5 Å for Al", "note": "The lattice lengths are the unstrained crystal's, and the bare levels the strained film's.", "hse06_gap_eV": 10.75, "r2scan_rvv10_gap_without_spin_orbit_coupling_eV": 9.22, "spin_orbit_coupling_included": false, "bare_ionisation_energy_eV": 14.04, "bare_electron_affinity_eV": 3.29}, "fit": "4 cells of AlF₃(10-11) on 3 of Ba₃As₂O₈(0001), with [01-1-1] along [10-10], in 86.0 Å² and 277 atoms; the film is strained by +3.9% and −1.6% in the plane and +0.1% along its normal", "values": {"valence_offset_eV": -8.14, "conduction_offset_eV": -3.67, "work_of_separation_J_per_m2": 0.18, "shortest_distance_across_A": 2.84, "interface_dipole_eV": 0.14, "alignment": "staggered (type II), with the lower conduction edge in AlF₃ and the higher valence edge in Ba₃As₂O₈"}, "standard_errors": {}, "definitions": {"valence_offset_eV": "The film's valence edge less the substrate's.", "conduction_offset_eV": "The film's conduction edge less the substrate's.", "work_of_separation_J_per_m2": "The energy to part the interface into two relaxed slabs, with the film still strained.", "shortest_distance_across_A": "The shortest distance between an atom of the substrate and one of the film.", "interface_dipole_eV": "How far joining raises the film's levels against the substrate's, from where a common vacuum level puts them."}, "search": ["the learned potential PET-MAD, with D3's dispersion, relaxed 32 placings, and has a work of separation of 0.40 J/m² for this one", "Ba₃As₂O₈ ends, before relaxing and in one cell of its face, in Ba, O₃ at 0.6 Å, As at 1.1 Å, BaO₂ at 2.7 Å", "AlF₃(10-11) is made neutral by a partly filled outer plane, and ends, before relaxing and in 2 cells of its face, in F, F₂ at 0.4 Å, Al₂ at 1.0 Å, F₂ at 1.6 Å"], "other_endings": [], "bonding": "shortest distance across 2.84 Å (F–Ba, the film's atom first); contacts within 1.17 times their covalent radii and 0.7 Å of both atoms' shortest: F–Ba 4.7 per nm² at 2.84–3.09 Å", "structure": {"cell_A": [[0.0, 9.963, 0.0], [-8.628, -4.981, 0.0], [0.0, 0.0, 56.0]], "symbols": "Ba O O O As O Ba O As O O O Ba Ba O O O As O Ba O As O O O Ba Ba O O O As O Ba O As O O O Ba Ba O O O As O Ba O As O O O Ba Ba O O O As O Ba O As O O O Ba Ba O O O As O Ba O As O O O Ba Ba O O O As O Ba O As O O O Ba Ba O O O As O Ba O As O O O Ba Ba O O O As O Ba O As O O O Ba F F F Al Al F F F F F F Al Al F F F F F F Al Al F F F F F F Al Al F F F F F F Al Al F F F F F F Al Al F F F F F F Al Al F F F F F F Al Al F F F F F F Al Al F F F F F F Al Al F F F F F F Al Al F F F F F F Al Al F F F F F F Al Al F F F F F F Al Al F F F F F F Al Al F F F F F F Al Al F F F F F F Al Al F F F F F F Al Al F F F F F F Al Al F F F F F F Al Al F F F", "substrate_atoms": 117, "positions_from_the_learned_potential_A": [[-5.75, -0.0, 6.96], [-1.5, 2.44, 7.39], [-4.24, 2.47, 7.4], [-2.89, 0.08, 7.39], [-2.88, 1.66, 7.99], [-5.75, -0.0, 9.41], [-5.75, 3.33, 9.47], [-2.88, 1.65, 9.68], [-5.75, -0.0, 11.11], [-4.26, 4.18, 11.66], [-7.24, 4.18, 11.66], [-5.75, 1.6, 11.66], [-2.88, 1.66, 12.23], [-5.75, 3.32, 13.88], [-4.36, 0.8, 14.45], [-1.39, 0.8, 14.45], [-2.88, 3.38, 14.45], [-5.75, 0.0, 15.03], [-5.75, 3.32, 16.46], [-2.88, 1.66, 16.59], [-2.88, 4.98, 16.72], [-5.75, 3.32, 18.15], [-7.14, 2.52, 18.73], [-4.36, 2.52, 18.73], [-5.75, 4.92, 18.73], [-5.75, 0.0, 19.3], [-2.88, 1.66, 20.95], [-4.37, 4.12, 21.48], [-7.14, 4.12, 21.47], [-5.75, 1.73, 21.45], [-5.76, 3.32, 22.06], [-2.93, 1.68, 23.47], [-5.76, 0.09, 23.7], [-5.77, 3.28, 23.74], [-2.89, 1.67, 25.17], [-4.26, 0.9, 25.78], [-1.52, 0.85, 25.71], [-2.87, 3.26, 25.76], [-5.75, 3.35, 26.3], [-8.62, 4.98, 6.96], [-4.37, 7.43, 7.39], [-7.12, -2.51, 7.4], [-5.77, 5.06, 7.39], [-5.75, 6.64, 7.99], [-8.63, 4.98, 9.41], [-8.63, -1.66, 9.47], [-5.75, 6.63, 9.68], [-8.63, 4.98, 11.11], [-7.14, -0.8, 11.66], [-1.49, 4.18, 11.66], [-0.0, 1.6, 11.66], [-5.75, -3.32, 12.23], [-0.0, 3.32, 13.88], [-7.24, -4.18, 14.45], [-4.26, 5.78, 14.45], [-5.75, -1.6, 14.45], [-0.0, 0.0, 15.03], [-8.63, -1.66, 16.46], [-5.75, -3.32, 16.59], [-5.75, -0.0, 16.72], [-0.0, 3.32, 18.15], [-1.39, 2.52, 18.73], [-7.24, -2.46, 18.73], [0.0, 4.92, 18.73], [-0.0, 0.0, 19.3], [-5.75, -3.32, 20.95], [-7.24, -0.87, 21.49], [-1.38, 4.12, 21.47], [-0.01, 1.73, 21.45], [-8.63, -1.67, 22.05], [-5.85, 6.52, 23.44], [-8.59, -4.94, 23.7], [-0.02, 3.28, 23.73], [-5.76, 6.63, 25.13], [-7.12, -4.09, 25.82], [-4.38, 5.85, 25.71], [-5.73, -1.72, 25.64], [-8.59, -1.65, 26.27], [-2.87, 4.98, 6.96], [-7.25, 2.44, 7.39], [-1.37, 7.45, 7.4], [-0.01, 5.06, 7.39], [-8.63, 1.66, 7.99], [-2.88, 4.98, 9.41], [-2.87, -1.66, 9.47], [-0.0, 6.63, 9.68], [-2.88, 4.98, 11.11], [-1.39, -0.8, 11.66], [-4.36, -0.8, 11.66], [-2.88, 6.58, 11.66], [-0.0, 6.64, 12.23], [-2.88, -1.66, 13.88], [-1.49, 5.78, 14.45], [-7.14, 0.8, 14.45], [0.0, 8.36, 14.45], [-2.88, 4.98, 15.03], [-2.88, -1.66, 16.46], [0.0, 6.64, 16.59], [-0.0, -0.0, 16.72], [-2.88, -1.66, 18.15], [-4.26, -2.46, 18.73], [-1.49, 7.5, 18.73], [-2.88, -0.06, 18.73], [-2.88, 4.98, 19.3], [0.0, 6.64, 20.95], [-1.49, -0.86, 21.48], [-4.26, -0.86, 21.47], [-2.88, 6.7, 21.45], [-2.88, 8.3, 22.03], [-8.6, 1.58, 23.45], [-2.85, 4.97, 23.7], [-2.9, 8.26, 23.72], [-8.62, 1.65, 25.15], [-1.36, 5.84, 25.74], [-7.25, 0.89, 25.78], [-0.02, 8.24, 25.67], [-2.9, -1.63, 26.2], [-5.29, 0.74, 48.22], [-6.71, 3.6, 49.04], [-2.03, 1.33, 49.04], [-6.43, -0.42, 47.73], [-2.44, 1.81, 47.55], [-7.6, -4.2, 47.12], [-3.17, 3.31, 47.17], [-7.61, -1.65, 46.69], [-3.36, 0.75, 46.58], [-5.38, 4.12, 46.31], [-1.08, 1.91, 46.48], [-3.74, 4.25, 45.65], [-7.99, -3.09, 45.78], [-2.04, 4.26, 45.09], [-6.31, 1.76, 45.09], [-8.42, -4.56, 44.76], [-3.99, 2.75, 44.73], [-8.62, -2.1, 44.4], [-4.33, 0.29, 44.31], [-0.81, 4.33, 43.74], [-5.15, 1.81, 43.72], [-1.66, 0.81, 43.11], [-5.97, 3.3, 43.11], [-1.95, 3.31, 42.75], [-6.26, 0.82, 42.75], [-8.26, -0.67, 42.38], [-3.94, 1.82, 42.38], [-6.55, -0.63, 41.76], [-2.24, 1.86, 41.76], [-4.84, 4.41, 41.14], [-0.53, 1.92, 41.14], [-2.51, 0.41, 40.77], [-6.82, -2.08, 40.77], [-2.82, 2.92, 40.41], [-7.14, 5.41, 40.41], [-3.63, 4.42, 39.79], [-7.95, -3.05, 39.79], [-4.46, 0.94, 39.16], [-0.14, 3.43, 39.16], [-4.75, 3.44, 38.8], [-0.44, 0.95, 38.8], [-2.43, 4.44, 38.43], [-6.75, -3.03, 38.43], [-0.72, 4.48, 37.81], [-5.04, 1.99, 37.81], [-7.64, -0.44, 37.19], [-3.33, 2.05, 37.19], [-5.31, 0.54, 36.82], [-1.0, 3.03, 36.82], [-5.62, 3.05, 36.46], [-1.31, 0.55, 36.46], [-6.44, -0.43, 35.84], [-2.12, 2.06, 35.84], [-7.26, -3.92, 35.22], [-2.95, 3.56, 35.22], [-7.55, -1.41, 34.86], [-3.24, 1.08, 34.86], [-5.25, 4.54, 34.46], [-0.95, 2.08, 34.46], [-3.54, 4.58, 33.89], [-7.87, -2.87, 33.92], [-1.85, 4.63, 33.15], [-6.16, 2.09, 33.25], [-8.16, -4.33, 32.9], [-3.83, 3.12, 32.83], [-8.46, -1.86, 32.49], [-4.11, 0.65, 32.47], [-0.55, 4.64, 31.9], [-5.0, 2.1, 31.91], [-1.45, 1.18, 31.25], [-5.8, 3.6, 31.35], [-1.7, 3.77, 30.77], [-6.05, 1.16, 30.81], [-8.01, -0.22, 30.59], [-3.82, 2.22, 30.44], [-6.34, 4.52, 29.95], [-2.15, 2.25, 30.11], [-4.61, -0.32, 29.36], [-1.54, 2.06, 28.62], [-6.97, -1.2, 28.64], [-5.29, 5.72, 48.22], [-6.71, -1.38, 49.04], [-2.03, 6.32, 49.04], [-6.43, 4.56, 47.73], [-2.44, 6.79, 47.55], [-7.6, 0.78, 47.12], [-3.17, -1.67, 47.17], [-7.61, 3.33, 46.69], [-3.36, 5.73, 46.58], [-5.38, -0.86, 46.31], [-1.08, 6.89, 46.48], [-3.74, -0.74, 45.65], [-7.99, 1.89, 45.78], [-2.04, -0.72, 45.09], [-6.31, -3.22, 45.09], [-8.42, 0.42, 44.76], [-3.99, -2.23, 44.73], [-8.62, 2.88, 44.4], [-4.33, 5.27, 44.31], [-0.81, 9.31, 43.74], [-5.15, 6.79, 43.72], [-1.66, 5.79, 43.11], [-5.97, -1.68, 43.11], [-1.95, 8.29, 42.75], [-6.26, 5.8, 42.75], [-8.26, 4.31, 42.38], [-3.94, 6.8, 42.38], [-6.55, 4.35, 41.76], [-2.24, 6.85, 41.76], [-4.84, -0.57, 41.14], [-0.53, 6.9, 41.14], [-2.51, 5.39, 40.77], [-6.82, 2.9, 40.77], [-2.82, 7.9, 40.41], [-7.14, 0.43, 40.41], [-3.63, -0.56, 39.79], [-7.95, 1.93, 39.79], [-4.46, 5.92, 39.16], [-0.14, 8.41, 39.16], [-4.75, -1.54, 38.8], [-0.44, 5.93, 38.8], [-2.43, -0.54, 38.43], [-6.75, 1.95, 38.43], [-0.72, 9.46, 37.81], [-5.04, 6.97, 37.81], [-7.64, 4.54, 37.19], [-3.33, 7.03, 37.19], [-5.31, 5.52, 36.82], [-1.0, 8.01, 36.82], [-5.62, -1.94, 36.46], [-1.31, 5.54, 36.46], [-6.44, 4.55, 35.84], [-2.12, 7.04, 35.84], [-7.26, 1.07, 35.22], [-2.95, -1.42, 35.22], [-7.55, 3.57, 34.86], [-3.24, 6.06, 34.86], [-5.25, -0.42, 34.46], [-0.94, 7.06, 34.46], [-3.55, -0.4, 33.89], [-7.86, 2.11, 33.91], [-1.86, -0.38, 33.17], [-6.17, -2.87, 33.29], [-8.17, 0.66, 32.92], [-3.87, -1.85, 32.83], [-8.44, 3.14, 32.48], [-4.13, 5.63, 32.5], [-0.58, -0.33, 31.91], [-5.04, -2.9, 31.93], [-1.4, 6.17, 31.2], [-5.87, -1.44, 31.29], [-1.74, 8.74, 30.79], [-6.13, 6.08, 30.9], [-8.09, 4.78, 30.52], [-3.87, 7.11, 30.51], [-6.21, -0.4, 29.9], [-2.22, 7.23, 30.15], [-4.91, 4.83, 29.11], [-1.88, 7.1, 28.56], [-6.93, 3.33, 28.91]], "relaxed_positions_A": [[-5.75, -0.0, 6.96], [-1.5, 2.44, 7.39], [-4.24, 2.47, 7.4], [-2.89, 0.08, 7.39], [-2.88, 1.66, 7.99], [-5.75, -0.0, 9.41], [-5.75, 3.33, 9.47], [-2.88, 1.65, 9.68], [-5.75, 0.0, 11.11], [-4.26, 4.18, 11.66], [-7.24, 4.18, 11.66], [-5.75, 1.6, 11.66], [-2.88, 1.66, 12.23], [-5.75, 3.32, 13.88], [-4.36, 0.8, 14.45], [-1.39, 0.8, 14.45], [-2.88, 3.38, 14.45], [-5.75, 0.0, 15.03], [-5.75, 3.32, 16.46], [-2.88, 1.66, 16.59], [-2.88, 4.98, 16.72], [-5.75, 3.32, 18.15], [-7.14, 2.52, 18.73], [-4.36, 2.52, 18.73], [-5.75, 4.92, 18.73], [-5.75, 0.0, 19.3], [-2.88, 1.66, 20.95], [-4.36, 4.13, 21.52], [-7.13, 4.12, 21.5], [-5.74, 1.73, 21.49], [-5.75, 3.32, 22.06], [-2.96, 1.74, 23.54], [-5.76, 0.08, 23.7], [-5.78, 3.29, 23.75], [-2.87, 1.68, 25.23], [-4.23, 0.87, 25.85], [-1.49, 0.85, 25.74], [-2.86, 3.24, 25.87], [-5.74, 3.32, 26.23], [-8.62, 4.98, 6.96], [-4.37, 7.43, 7.39], [-7.12, -2.51, 7.4], [-5.77, 5.06, 7.39], [-5.75, 6.64, 7.99], [-8.63, 4.98, 9.41], [-8.63, -1.66, 9.47], [-5.75, 6.63, 9.68], [-8.63, 4.98, 11.11], [-7.14, -0.8, 11.66], [-1.49, 4.18, 11.66], [0.0, 1.6, 11.66], [-5.75, -3.32, 12.23], [0.0, 3.32, 13.88], [-7.24, -4.18, 14.45], [-4.26, 5.78, 14.45], [-5.75, -1.6, 14.45], [0.0, 0.0, 15.03], [-8.63, -1.66, 16.46], [-5.75, -3.32, 16.59], [-5.75, 0.0, 16.72], [0.0, 3.32, 18.15], [-1.39, 2.52, 18.73], [-7.24, -2.46, 18.73], [0.0, 4.92, 18.73], [0.0, 0.0, 19.3], [-5.75, -3.32, 20.95], [-7.23, -0.87, 21.54], [-1.37, 4.12, 21.51], [-0.0, 1.72, 21.5], [-8.62, -1.67, 22.08], [-5.86, 6.5, 23.53], [-8.55, -4.96, 23.7], [-0.02, 3.28, 23.77], [-5.75, 6.62, 25.22], [-7.09, -4.11, 25.93], [-4.35, 5.86, 25.79], [-5.73, -1.73, 25.71], [-8.57, -1.67, 26.24], [-2.87, 4.98, 6.96], [-7.25, 2.44, 7.39], [-1.37, 7.45, 7.4], [-0.01, 5.06, 7.39], [-8.63, 1.66, 7.99], [-2.88, 4.98, 9.41], [-2.87, -1.66, 9.47], [-0.0, 6.63, 9.68], [-2.88, 4.98, 11.11], [-1.39, -0.8, 11.66], [-4.36, -0.8, 11.66], [-2.88, 6.58, 11.66], [0.0, 6.64, 12.23], [-2.88, -1.66, 13.88], [-1.49, 5.78, 14.45], [-7.14, 0.8, 14.45], [0.0, 8.36, 14.45], [-2.88, 4.98, 15.03], [-2.88, -1.66, 16.46], [0.0, 6.64, 16.59], [0.0, 0.0, 16.72], [-2.88, -1.66, 18.15], [-4.26, -2.46, 18.73], [-1.49, 7.5, 18.73], [-2.88, -0.06, 18.73], [-2.88, 4.98, 19.3], [0.0, 6.64, 20.95], [-1.48, -0.86, 21.52], [-4.26, -0.86, 21.51], [-2.87, 6.7, 21.49], [-2.87, 8.3, 22.05], [-8.53, 1.59, 23.53], [-2.85, 4.95, 23.71], [-2.9, 8.27, 23.73], [-8.6, 1.65, 25.22], [-1.34, 5.81, 25.78], [-7.23, 0.89, 25.88], [-0.02, 8.23, 25.77], [-2.89, -1.63, 26.15], [-5.33, 0.75, 48.16], [-6.74, 3.62, 48.99], [-2.07, 1.35, 48.99], [-6.46, -0.4, 47.68], [-2.47, 1.82, 47.49], [-7.63, -4.19, 47.07], [-3.21, 3.33, 47.11], [-7.65, -1.63, 46.64], [-3.39, 0.76, 46.52], [-5.41, 4.13, 46.26], [-1.12, 1.93, 46.43], [-3.78, 4.26, 45.6], [-8.02, -3.08, 45.73], [-2.08, 4.27, 45.03], [-6.35, 1.78, 45.04], [-8.46, -4.54, 44.71], [-4.03, 2.76, 44.68], [-8.65, -2.09, 44.35], [-4.36, 0.3, 44.26], [-0.85, 4.35, 43.69], [-5.18, 1.82, 43.67], [-1.69, 0.82, 43.05], [-6.01, 3.32, 43.05], [-1.99, 3.33, 42.69], [-6.3, 0.84, 42.69], [-8.29, -0.65, 42.32], [-3.98, 1.84, 42.32], [-6.59, -0.61, 41.7], [-2.27, 1.88, 41.7], [-4.88, 4.43, 41.09], [-0.56, 1.94, 41.09], [-2.54, 0.43, 40.71], [-6.86, -2.06, 40.71], [-2.86, 2.93, 40.36], [-7.17, 5.42, 40.36], [-3.67, 4.44, 39.73], [-7.98, -3.04, 39.73], [-4.49, 0.95, 39.11], [-0.18, 3.44, 39.11], [-4.79, 3.46, 38.75], [-0.47, 0.97, 38.75], [-2.47, 4.46, 38.38], [-6.78, -3.01, 38.38], [-0.76, 4.5, 37.76], [-5.07, 2.01, 37.76], [-7.68, -0.43, 37.14], [-3.36, 2.07, 37.14], [-5.35, 0.56, 36.77], [-1.03, 3.05, 36.77], [-5.66, 3.06, 36.41], [-1.35, 0.57, 36.41], [-6.47, -0.42, 35.79], [-2.16, 2.07, 35.79], [-7.3, -3.9, 35.16], [-2.98, 3.57, 35.16], [-7.59, -1.4, 34.81], [-3.28, 1.09, 34.81], [-5.27, 4.55, 34.44], [-0.98, 2.09, 34.44], [-3.58, 4.6, 33.8], [-7.91, -2.86, 33.83], [-1.9, 4.62, 33.09], [-6.21, 2.1, 33.21], [-8.24, -4.3, 32.85], [-3.89, 3.13, 32.82], [-8.5, -1.83, 32.45], [-4.17, 0.68, 32.44], [-0.61, 4.65, 31.79], [-5.05, 2.14, 31.83], [-1.52, 1.15, 31.15], [-5.87, 3.64, 31.36], [-1.72, 3.69, 30.72], [-6.12, 1.2, 30.79], [-8.05, -0.2, 30.51], [-3.86, 2.25, 30.43], [-6.3, 4.58, 29.91], [-2.22, 2.22, 29.98], [-4.58, -0.24, 29.44], [-1.54, 1.99, 28.53], [-6.89, -1.37, 28.7], [-5.33, 5.73, 48.16], [-6.74, -1.36, 48.99], [-2.07, 6.33, 48.99], [-6.46, 4.58, 47.68], [-2.47, 6.81, 47.49], [-7.63, 0.79, 47.07], [-3.21, -1.66, 47.11], [-7.65, 3.35, 46.64], [-3.39, 5.74, 46.52], [-5.41, -0.85, 46.26], [-1.12, 6.91, 46.43], [-3.78, -0.72, 45.6], [-8.02, 1.9, 45.73], [-2.08, -0.71, 45.03], [-6.35, -3.21, 45.04], [-8.46, 0.44, 44.71], [-4.03, -2.22, 44.68], [-8.65, 2.89, 44.35], [-4.36, 5.28, 44.26], [-0.85, 9.33, 43.69], [-5.18, 6.8, 43.67], [-1.69, 5.81, 43.05], [-6.01, -1.67, 43.05], [-1.99, 8.31, 42.69], [-6.3, 5.82, 42.69], [-8.29, 4.33, 42.32], [-3.98, 6.82, 42.32], [-6.59, 4.37, 41.7], [-2.27, 6.86, 41.7], [-4.88, -0.55, 41.09], [-0.56, 6.92, 41.09], [-2.54, 5.41, 40.71], [-6.86, 2.92, 40.71], [-2.86, 7.91, 40.36], [-7.17, 0.44, 40.36], [-3.67, -0.55, 39.73], [-7.98, 1.95, 39.73], [-4.49, 5.93, 39.11], [-0.18, 8.43, 39.11], [-4.79, -1.52, 38.75], [-0.47, 5.95, 38.75], [-2.47, -0.52, 38.38], [-6.78, 1.97, 38.38], [-0.76, 9.48, 37.76], [-5.07, 6.99, 37.76], [-7.68, 4.56, 37.14], [-3.36, 7.05, 37.14], [-5.35, 5.54, 36.77], [-1.03, 8.03, 36.77], [-5.66, -1.92, 36.41], [-1.35, 5.55, 36.41], [-6.47, 4.56, 35.79], [-2.16, 7.06, 35.79], [-7.3, 1.08, 35.16], [-2.98, -1.41, 35.16], [-7.59, 3.58, 34.81], [-3.28, 6.08, 34.81], [-5.27, -0.4, 34.44], [-0.97, 7.09, 34.44], [-3.58, -0.38, 33.8], [-7.9, 2.12, 33.82], [-1.9, -0.35, 33.11], [-6.21, -2.87, 33.24], [-8.25, 0.67, 32.87], [-3.92, -1.84, 32.81], [-8.49, 3.16, 32.45], [-4.18, 5.66, 32.45], [-0.63, -0.33, 31.8], [-5.09, -2.85, 31.86], [-1.5, 6.12, 31.12], [-5.91, -1.37, 31.32], [-1.74, 8.67, 30.74], [-6.19, 6.16, 30.86], [-8.09, 4.77, 30.48], [-3.91, 7.18, 30.48], [-6.22, -0.38, 29.86], [-2.27, 7.2, 30.03], [-4.74, 4.86, 29.33], [-1.88, 7.04, 28.48], [-6.82, 3.38, 28.87]], "largest_force_eV_per_A": 0.102}, "notes_on_the_results": {"warnings": ["AlF₃'s bare levels, and so the dipole, are those of its partly filled plane, and may be far from a real surface's. So may the line-up, where the crystals hardly bond.", "The joined cell has rearranged, moving an atom of F in AlF₃ by 1.7 Å, and another search could end elsewhere.", "Alone, the slab of AlF₃ has rearranged, moving an atom of F by 1.9 Å, much as in the joined cell. Its bare levels are that slab's, and the work is measured against it."]}, "run_times": ["structure search with the learned potential PET-MAD and D3 (277 atoms): 1,086 s on 16 vCPUs (AMD EPYC).", "r²SCAN+rVV10 potentials and edges of a bulk crystal in our DFT code, 2 runs (8 to 13 atoms): 8 to 9 s each on 16 vCPUs (AMD EPYC).", "HSE06 band edges of a bulk crystal in our DFT code, 2 runs (8 to 13 atoms): 10 to 15 s each on 16 vCPUs (AMD EPYC, Intel Xeon).", "r²SCAN+rVV10 relaxation of a slab in our DFT code, 3 runs (117 to 277 atoms): 81 to 1,085 s each on 16 vCPUs (AMD EPYC).", "r²SCAN+rVV10 single point of a slab in our DFT code (277 atoms): 406 s on 60 vCPUs (AMD EPYC).", "r²SCAN+rVV10 single point of a slab in our DFT code, 2 runs (117 to 160 atoms): 149 to 170 s each on 16 vCPUs (AMD EPYC)."]}